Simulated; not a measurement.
{"material": "Pnma CoB(001) on P4₂/mnm MnO₂(101)", "family": "metals on semiconductors and insulators", "design": {"substrate": "MnO2", "film": "CoB", "fit": 1}, "method": "Our DFT code. r²SCAN+rVV10 with PAW at 480 eV and a dipole correction, on two stoichiometric slabs that meet at one interface, in vacuum. A metal's slab is about 12 Å thick, and another's about 18 to 22 Å, or less in the densest crystals. The learned potential PET-MAD, with D3, thins the strained film, relaxes each slab's far face, and searches the placings of a few stored endings. It moves a magnetic metal, and some other magnets, only as a whole, and those thin as a usual metal does. For up to three pairs of endings, DFT then relaxes up to 6 Å on each side of the interface, with the rest of the film rigid, and the same atoms of each slab alone. The values are those of the pair with the highest work of separation less the cost of its two cuts, which is the potential's less what the bare slabs gain in DFT. Band edges are the unstrained bulk crystals' in HSE06, plus spin–orbit shifts from r²SCAN in VASP where an element is as heavy as Cu (in a magnet, only with Se, Br, Te or I). They are lined up by the atoms' potentials in each slab's middle, and followed to the interface along any field there. Where a metal's carriers enter r²SCAN's own bands, they are read just behind the relaxed atoms. The crystals were relaxed once beforehand in VASP's r²SCAN+rVV10, and PET-MAD ranked their faces.", "check_against_measurements": {"summary": "The barriers were compared with published measurements on 249 pairs, whatever face was measured and with a pair's two barriers related by its measured gap, and were 0.45 eV off for electrons and 0.53 for holes (root mean square), with the largest misses on wide gaps. Their differences between two substrates under one metal beat predicting none, though for electrons only narrowly without the gaps of over 5 eV, but those between two metals on one substrate didn't: they were 0.44 eV off against 0.38, though 70% of those measured at 0.2 eV or more had the right sign. The works were compared with those of 62 pairs, mostly from liquid drops on ceramics or glass and then raised by 28% (the median by which the solid metals' calculated surface energies exceed their liquids' measured surface tensions), and were 0.76 J/m² too high on average, most of all on nitrides, SiC and diamond, and their differences were worse than predicting none (1.04 against 0.54 J/m²). The dipole is unchecked. Where two metals' barriers were calculated to differ by 0.65 eV or more, the measured difference was typically a third of that, so a ranking of metals is the calculation's, and may not hold in real contacts. The 25 electron barriers that were calculated at 0.6 eV or less, with 1.5 eV or more for holes, were 0.5 eV too low on average. About a fifth of the library was added after this comparison: most of its magnets, ordered alloys and semimetals, every crystal of over 24 atoms, and those with Pr, Nd or a noble gas. Eleven electron barriers with those metals, seven of them Cr's, were then 0.77 eV off, or 0.43 without Cr on BN, which was 2.2 eV too low. Three more were stopped unfinished.", "properties": {"electron barrier": {"bar": "missed, with an error in a change of substrate of 0.63 eV, against a bar of 0.40 and 1.31 for predicting no change", "least_change_taken_as_resolved": "0.65 eV"}, "hole barrier": {"bar": "missed, with an error in a change of substrate of 0.80 eV, against a bar of 0.40 and 1.71 for predicting no change", "least_change_taken_as_resolved": "0.8 eV"}}, "failed": {"a barrier's change between two metals on one substrate": "an error of 0.44 eV, against a bar of 0.40 and 0.38 for predicting no change", "work of separation": "an error in a change of 1.04 J/m², against a bar of 0.45 and 0.54 for predicting no change"}}, "known_limit": "Against measurements of liquid metals on crystals with a gap, this method's works of separation did worse than predicting no change. They are those of ideal, clean faces, and can be many times the measured ones, above all on diamond, SiC and nitrides.", "no_result": "The electrons did not reach self-consistency.", "run_times": ["structure search with the learned potential PET-MAD and D3 (180 atoms): 586 s on 16 vCPUs (AMD EPYC).", "r²SCAN+rVV10 potentials and edges of a bulk crystal in our DFT code (6 atoms): 7 s on 16 vCPUs (AMD EPYC).", "HSE06 band edges of a bulk crystal in our DFT code (6 atoms): 12 s on 16 vCPUs (AMD EPYC).", "r²SCAN+rVV10 relaxation of a slab in our DFT code, 6 runs (72 to 180 atoms): 57 to 4,260 s each on 16 vCPUs (AMD EPYC, Intel Xeon).", "r²SCAN+rVV10 relaxation of a slab in our DFT code, with no result, 2 runs: 8,721 to 11,196 s each on 16 vCPUs (AMD EPYC).", "r²SCAN+rVV10 single point of a slab in our DFT code, 3 runs (72 to 108 atoms): 37 to 292 s each on 16 vCPUs (AMD EPYC)."]}